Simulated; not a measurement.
{"material": "P6₃/mmc V₂AlC(0001) on C2/m Sb₂AsS₂(20-1)", "family": "metals on semiconductors and insulators", "design": {"substrate": "Sb2AsS2", "film": "V2AlC", "fit": 1}, "method": "One abrupt interface between two stoichiometric slabs in vacuum, at 0 K, with the film strained to the substrate. Indices are on the axes of each space group's standard setting. Each crystal was relaxed beforehand in r²SCAN+rVV10 in VASP. The learned potential PET-MAD ranked its faces and endings, and with D3 chose the arrangement, and but for magnetic metals and some other magnets set the film's thinning and inner displacements and each slab's far face, which DFT holds as they are. r²SCAN+rVV10 in our DFT code (PAW, 480 eV, dipole correction) relaxed up to 6 Å on each side of the interface, and the same atoms of each slab alone, for up to three pairs of endings. The values are those of the pair with the highest work of separation less the cost of its two cuts, which is the potential's less what the bare slabs gain in DFT. Band edges are those of the unstrained bulk crystals in HSE06, plus any spin–orbit shift from r²SCAN in VASP, lined up by the atoms' potentials in each slab's middle, and followed to the interface along any field there.", "check_against_measurements": {"summary": "The barriers were compared with published measurements on 249 pairs, whatever face was measured and with a pair's two barriers related by its measured gap, and were 0.45 eV off for electrons and 0.53 for holes (root mean square), with the largest misses on wide gaps. Their differences between two substrates under one metal beat predicting none, though for electrons only narrowly without the gaps of over 5 eV, but those between two metals on one substrate didn't: they were 0.44 eV off against 0.38, though 70% of those measured at 0.2 eV or more had the right sign. The works were compared with those of 62 pairs, mostly from liquid drops on ceramics or glass and then raised by 28% (the median by which the solid metals' calculated surface energies exceed their liquids' measured surface tensions), and were 0.76 J/m² too high on average, most of all on nitrides, SiC and diamond, and their differences were worse than predicting none (1.04 against 0.54 J/m²). The dipole is unchecked. Where two metals' barriers were calculated to differ by 0.65 eV or more, the measured difference was typically a third of that, so a ranking of metals is the calculation's, and may not hold in real contacts. The 25 electron barriers that were calculated at 0.6 eV or less, with 1.5 eV or more for holes, were 0.5 eV too low on average. About a fifth of the library was added after this comparison: most of its magnets, ordered alloys and semimetals, every crystal of over 24 atoms, and those with Pr, Nd or a noble gas. Eleven electron barriers with those metals, seven of them Cr's, were then 0.77 eV off, or 0.43 without Cr on BN, which was 2.2 eV too low. Three more were stopped unfinished.", "properties": {"electron barrier": {"bar": "missed, with an error in a change of substrate of 0.63 eV, against a bar of 0.40 and 1.31 for predicting no change", "least_change_taken_as_resolved": "0.65 eV"}, "hole barrier": {"bar": "missed, with an error in a change of substrate of 0.80 eV, against a bar of 0.40 and 1.71 for predicting no change", "least_change_taken_as_resolved": "0.8 eV"}}, "failed": {"a barrier's change between two metals on one substrate": "an error of 0.44 eV, against a bar of 0.40 and 0.38 for predicting no change", "work of separation": "an error in a change of 1.04 J/m², against a bar of 0.45 and 0.54 for predicting no change"}}, "known_limit": "Against measurements of liquid metals on crystals with a gap, this method's works of separation did worse than predicting no change. They are those of ideal, clean faces, and can be many times the measured ones, above all on diamond, SiC and nitrides. Our DFT code often warns that a k-mesh, which is shifted off Γ, lacks the crystal's symmetry. For 107 bulk crystals with that warning, the HSE06 gaps were within 0.1 eV of VASP's. Its effect on the slabs is untested.", "warnings": ["Nothing tests how far the two crystals would react in time, or whether this interface could be grown. Other faces, endings or oxygen contents can give very different values."], "caution": "Some of these results are doubtful; see the notes after them.", "substrate": {"formula": "Sb2AsS2", "space_group": "C2/m", "lattice_lengths_A": [10.871, 3.943, 12.561], "face": "(20-1)", "cells_in_the_ending": 1, "outer_planes_before_relaxing": "Sb₂AsS, S at 0.5 Å, SbAsS₂ at 2.6 Å, Sb at 2.9 Å", "on_the_relaxed_bare_face": "each element's outermost atom lies at a depth of 0.0 Å for Sb, 0.2 Å for S and 0.2 Å for As", "hse06_gap_eV": 0.61, "r2scan_rvv10_gap_without_spin_orbit_coupling_eV": 0.35, "spin_orbit_coupling_included": true, "bare_ionisation_energy_eV": 4.52, "bare_electron_affinity_eV": 3.92}, "film": {"formula": "V2AlC", "space_group": "P6_3/mmc", "lattice_lengths_A": [2.88, 2.88, 13.097], "face": "(0001)", "cells_in_the_ending": 1, "outer_planes_before_relaxing": "V, C at 1.1 Å, V at 2.3 Å", "on_the_relaxed_bare_face": "each element's outermost atom lies at a depth of 0.0 Å for V, 1.0 Å for C and 4.3 Å for Al", "note": "The lattice lengths are the unstrained crystal's, and the bare levels the strained film's.", "bare_work_function_eV": 4.82}, "fit": "12 cells of V₂AlC(0001) on 2 of Sb₂AsS₂(20-1), with [5-1-40] along [010], in 90.2 Å² and 196 atoms; the film is strained by +4.0% and +0.6% in the plane and −1.5% along its normal", "values": {"electron_barrier_eV": 0.38, "hole_barrier_eV": 0.23, "work_of_separation_J_per_m2": 3.09, "shortest_distance_across_A": 2.31, "interface_dipole_eV": 0.52}, "standard_errors": {}, "definitions": {"electron_barrier_eV": "The substrate's conduction edge less the Fermi level.", "hole_barrier_eV": "The Fermi level less the substrate's valence edge.", "work_of_separation_J_per_m2": "The energy to part the interface into two relaxed slabs, with the film still strained.", "shortest_distance_across_A": "The shortest distance between an atom of the substrate and one of the film.", "interface_dipole_eV": "How far joining raises the film's levels against the substrate's, from where a common vacuum level puts them."}, "search": ["the learned potential PET-MAD, with D3's dispersion, relaxed 32 placings of 2 pairs of endings, and has a work of separation of 3.54 J/m² for this one", "Sb₂AsS₂ ends, before relaxing and in one cell of its face, in Sb₂AsS, S at 0.5 Å, SbAsS₂ at 2.6 Å, Sb at 2.9 Å", "V₂AlC ends, before relaxing and in one cell of its face, in V, C at 1.1 Å, V at 2.3 Å"], "other_endings": [], "bonding": "shortest distance across 2.31 Å (V–S, the film's atom first); contacts within 1.17 times their covalent radii and 0.7 Å of both atoms' shortest: V–S 13.3 per nm² at 2.31–2.41 Å, V–As 6.7 per nm² at 2.51–2.68 Å, V–Sb 12.2 per nm² at 2.60–3.01 Å", "structure": {"cell_A": [[-7.887, 0.0, 0.0], [-1.972, -11.437, 0.0], [0.0, 0.0, 51.2]], "symbols": "Sb S As Sb S S Sb As S Sb Sb S As Sb S S Sb As S Sb Sb S As Sb S S Sb As S Sb Sb S As Sb S S Sb As S Sb Sb S As Sb S S Sb As S Sb Sb S As Sb S S Sb As S Sb Sb S As Sb S S Sb As S Sb Sb S As Sb S S Sb As S Sb Sb S As Sb S S Sb As S Sb Sb S As Sb S S Sb As S Sb Al V C V Al V C V Al V C V Al V C V Al V C V Al V C V Al V C V Al V C V Al V C V Al V C V Al V C V Al V C V Al V C V Al V C V Al V C V Al V C V Al V C V Al V C V Al V C V Al V C V Al V C V Al V C V Al V C V Al V C V", "substrate_atoms": 100, "positions_from_the_learned_potential_A": [[-3.95, -8.2, 6.69], [-5.92, -11.09, 6.87], [-5.92, -6.39, 6.89], [-5.91, -1.64, 6.89], [-3.94, -3.49, 7.13], [-3.94, -8.93, 9.04], [-5.92, -10.78, 9.28], [-5.92, -6.03, 9.28], [-5.91, -1.34, 9.31], [-3.95, -4.21, 9.51], [-5.92, -8.1, 12.06], [-3.94, -11.0, 12.3], [-3.94, -6.28, 12.31], [-3.94, -1.57, 12.32], [-5.92, -3.41, 12.58], [-5.92, -8.81, 14.46], [-3.94, -10.66, 14.72], [-3.94, -5.95, 14.73], [-3.94, -1.23, 14.74], [-5.92, -4.12, 14.98], [-3.94, -7.99, 17.5], [-5.92, -10.88, 17.74], [-5.92, -6.17, 17.75], [-5.92, -1.45, 17.76], [-3.94, -3.3, 18.01], [-3.94, -8.7, 19.9], [-5.92, -10.55, 20.16], [-5.92, -5.83, 20.16], [-5.92, -1.12, 20.18], [-3.94, -4.01, 20.41], [-5.92, -7.88, 22.93], [-3.94, -10.77, 23.17], [-3.94, -6.05, 23.18], [-3.94, -1.34, 23.19], [-5.92, -3.19, 23.45], [-5.92, -8.59, 25.33], [-3.94, -10.43, 25.59], [-3.94, -5.72, 25.6], [-3.94, -1.0, 25.61], [-5.92, -3.9, 25.85], [-3.89, -7.11, 28.04], [-5.81, -10.82, 29.22], [-5.87, -5.47, 28.59], [-5.57, -1.05, 28.97], [-3.92, -2.78, 28.86], [-4.91, -8.48, 32.0], [-7.6, -9.27, 31.44], [-7.09, -6.44, 31.73], [-5.97, -0.88, 32.03], [-6.42, -3.67, 31.45], [-7.89, -8.2, 6.69], [-1.97, -11.09, 6.87], [-1.98, -6.39, 6.89], [-1.97, -1.64, 6.89], [-7.89, -3.49, 7.13], [-7.89, -8.93, 9.04], [-1.97, -10.78, 9.28], [-1.98, -6.03, 9.28], [-1.97, -1.34, 9.31], [-7.89, -4.21, 9.51], [-1.97, -8.1, 12.06], [-7.89, -11.0, 12.3], [-7.89, -6.28, 12.31], [-7.89, -1.57, 12.32], [-1.97, -3.41, 12.58], [-1.97, -8.81, 14.46], [-7.89, -10.66, 14.72], [-7.89, -5.95, 14.73], [-7.89, -1.23, 14.74], [-1.97, -4.12, 14.98], [-7.89, -7.99, 17.5], [-1.97, -10.88, 17.74], [-1.97, -6.17, 17.75], [-1.97, -1.45, 17.76], [-7.89, -3.3, 18.01], [-7.89, -8.7, 19.9], [-1.97, -10.55, 20.16], [-1.97, -5.83, 20.16], [-1.97, -1.12, 20.18], [-7.89, -4.01, 20.41], [-1.97, -7.88, 22.93], [-7.89, -10.77, 23.17], [-7.89, -6.05, 23.18], [-7.89, -1.34, 23.19], [-1.97, -3.19, 23.45], [-1.97, -8.59, 25.33], [-7.89, -10.43, 25.59], [-7.89, -5.72, 25.6], [-7.89, -1.0, 25.61], [-1.97, -3.9, 25.85], [-7.81, -7.15, 28.01], [-2.53, -10.22, 29.14], [-1.88, -5.5, 28.65], [-2.05, -0.97, 28.4], [-0.56, -2.29, 29.77], [-2.07, -7.34, 32.05], [-2.57, -10.46, 31.53], [-4.3, -5.35, 31.77], [-2.82, -1.42, 32.05], [-1.66, -4.18, 31.39], [-1.04, -1.71, 44.51], [-7.24, -2.04, 42.33], [-7.85, -0.45, 41.23], [-1.06, -1.72, 40.13], [-7.26, -2.04, 38.0], [-1.02, -1.72, 35.87], [-7.84, -0.46, 34.74], [-7.13, -2.05, 33.68], [-3.83, -2.67, 44.51], [-2.15, -2.99, 42.33], [-2.76, -1.4, 41.23], [-3.85, -2.68, 40.13], [-2.17, -3.0, 38.0], [-3.86, -2.68, 35.9], [-2.74, -1.4, 34.91], [-2.18, -2.93, 33.72], [-6.62, -3.62, 44.51], [-4.94, -3.94, 42.33], [-5.55, -2.36, 41.23], [-6.65, -3.63, 40.13], [-4.96, -3.95, 38.0], [-6.67, -3.63, 35.87], [-5.54, -2.36, 34.82], [-4.94, -3.99, 33.77], [-1.53, -4.57, 44.51], [-7.73, -4.9, 42.33], [-8.34, -3.31, 41.23], [-1.55, -4.58, 40.13], [-7.75, -4.9, 38.0], [-1.54, -4.58, 35.86], [-8.35, -3.29, 34.76], [-7.76, -4.86, 33.63], [-4.32, -5.53, 44.51], [-2.64, -5.85, 42.33], [-3.25, -4.26, 41.23], [-4.35, -5.53, 40.13], [-2.66, -5.86, 38.0], [-4.35, -5.55, 35.87], [-3.24, -4.24, 34.81], [-2.66, -5.85, 33.71], [-7.12, -6.48, 44.51], [-5.43, -6.8, 42.33], [-6.04, -5.21, 41.23], [-7.14, -6.49, 40.13], [-5.45, -6.81, 38.0], [-7.14, -6.49, 35.83], [-6.06, -5.21, 34.77], [-5.43, -6.82, 33.64], [-2.02, -7.43, 44.51], [-8.23, -7.76, 42.33], [-8.83, -6.17, 41.23], [-2.05, -7.44, 40.13], [-8.25, -7.76, 38.0], [-2.05, -7.46, 35.85], [-8.84, -6.15, 34.78], [-8.29, -7.71, 33.65], [-4.82, -8.39, 44.51], [-3.13, -8.71, 42.33], [-3.74, -7.12, 41.23], [-4.84, -8.39, 40.13], [-3.15, -8.72, 38.0], [-4.83, -8.4, 35.86], [-3.74, -7.12, 34.78], [-3.18, -8.69, 33.61], [-7.61, -9.34, 44.51], [-5.93, -9.66, 42.33], [-6.53, -8.07, 41.23], [-7.63, -9.35, 40.13], [-5.95, -9.67, 38.0], [-7.65, -9.35, 35.83], [-6.55, -8.07, 34.76], [-5.93, -9.61, 33.71], [-2.52, -10.29, 44.51], [-8.72, -10.62, 42.33], [-9.33, -9.03, 41.23], [-2.54, -10.3, 40.13], [-8.74, -10.62, 38.0], [-2.52, -10.29, 35.82], [-9.33, -9.04, 34.72], [-8.67, -10.68, 33.62], [-5.31, -11.25, 44.51], [-1.65, -0.13, 42.33], [-4.23, -9.98, 41.23], [-5.33, -11.25, 40.13], [-1.68, -0.14, 38.0], [-5.33, -11.23, 35.87], [-4.24, -10.0, 34.76], [-1.69, -0.19, 33.68], [-6.13, -0.76, 44.51], [-4.45, -1.08, 42.33], [-7.03, -10.93, 41.23], [-6.15, -0.77, 40.13], [-4.47, -1.09, 38.0], [-6.17, -0.75, 35.88], [-7.02, -10.94, 34.77], [-4.41, -1.1, 33.71]], "relaxed_positions_A": [[-3.95, -8.2, 6.69], [-5.92, -11.09, 6.87], [-5.92, -6.39, 6.89], [-5.91, -1.64, 6.89], [-3.94, -3.49, 7.13], [-3.94, -8.93, 9.04], [-5.92, -10.78, 9.28], [-5.92, -6.03, 9.28], [-5.91, -1.34, 9.31], [-3.95, -4.21, 9.51], [-5.92, -8.1, 12.06], [-3.94, -11.0, 12.3], [-3.94, -6.28, 12.31], [-3.94, -1.57, 12.32], [-5.92, -3.41, 12.58], [-5.92, -8.81, 14.46], [-3.94, -10.66, 14.72], [-3.94, -5.95, 14.73], [-3.94, -1.23, 14.74], [-5.92, -4.12, 14.98], [-3.94, -7.99, 17.5], [-5.92, -10.88, 17.74], [-5.92, -6.17, 17.75], [-5.92, -1.45, 17.76], [-3.94, -3.3, 18.01], [-3.94, -8.7, 19.9], [-5.92, -10.55, 20.16], [-5.92, -5.83, 20.16], [-5.92, -1.12, 20.18], [-3.94, -4.01, 20.41], [-5.92, -7.88, 22.93], [-3.94, -10.77, 23.17], [-3.94, -6.05, 23.18], [-3.94, -1.34, 23.19], [-5.92, -3.19, 23.45], [-5.92, -8.59, 25.33], [-3.94, -10.43, 25.59], [-3.94, -5.72, 25.6], [-3.94, -1.0, 25.61], [-5.92, -3.9, 25.85], [-3.89, -7.25, 28.03], [-5.73, -10.76, 29.43], [-5.89, -5.67, 28.7], [-5.62, -0.85, 29.03], [-4.02, -2.66, 28.83], [-4.89, -8.41, 32.08], [-7.57, -9.25, 31.54], [-7.08, -6.4, 31.82], [-6.0, -0.87, 32.1], [-6.44, -3.6, 31.55], [-7.89, -8.2, 6.69], [-1.97, -11.09, 6.87], [-1.98, -6.39, 6.89], [-1.97, -1.64, 6.89], [-7.89, -3.49, 7.13], [-7.89, -8.93, 9.04], [-1.97, -10.78, 9.28], [-1.98, -6.03, 9.28], [-1.97, -1.34, 9.31], [-7.89, -4.21, 9.51], [-1.97, -8.1, 12.06], [-7.89, -11.0, 12.3], [-7.89, -6.28, 12.31], [-7.89, -1.57, 12.32], [-1.97, -3.41, 12.58], [-1.97, -8.81, 14.46], [-7.89, -10.66, 14.72], [-7.89, -5.95, 14.73], [-7.89, -1.23, 14.74], [-1.97, -4.12, 14.98], [-7.89, -7.99, 17.5], [-1.97, -10.88, 17.74], [-1.97, -6.17, 17.75], [-1.97, -1.45, 17.76], [-7.89, -3.3, 18.01], [-7.89, -8.7, 19.9], [-1.97, -10.55, 20.16], [-1.97, -5.83, 20.16], [-1.97, -1.12, 20.18], [-7.89, -4.01, 20.41], [-1.97, -7.88, 22.93], [-7.89, -10.77, 23.17], [-7.89, -6.05, 23.18], [-7.89, -1.34, 23.19], [-1.97, -3.19, 23.45], [-1.97, -8.59, 25.33], [-7.89, -10.43, 25.59], [-7.89, -5.72, 25.6], [-7.89, -1.0, 25.61], [-1.97, -3.9, 25.85], [-7.84, -7.27, 27.99], [-2.48, -9.95, 29.4], [-1.9, -5.64, 28.66], [-2.13, -0.97, 28.43], [-0.53, -2.11, 29.8], [-2.06, -7.35, 32.1], [-2.64, -10.47, 31.66], [-4.22, -5.27, 31.84], [-2.84, -1.42, 32.12], [-1.71, -4.09, 31.43], [-1.05, -1.68, 44.58], [-7.26, -2.0, 42.4], [-7.86, -0.41, 41.31], [-1.08, -1.69, 40.2], [-7.28, -2.01, 38.07], [-1.03, -1.67, 35.96], [-7.84, -0.41, 34.82], [-7.17, -2.01, 33.78], [-3.84, -2.63, 44.58], [-2.16, -2.96, 42.4], [-2.77, -1.37, 41.31], [-3.87, -2.64, 40.2], [-2.18, -2.96, 38.07], [-3.88, -2.63, 35.99], [-2.75, -1.36, 34.99], [-2.19, -2.9, 33.85], [-6.64, -3.59, 44.58], [-4.96, -3.91, 42.4], [-5.56, -2.32, 41.31], [-6.66, -3.59, 40.2], [-4.98, -3.91, 38.07], [-6.68, -3.59, 35.95], [-5.55, -2.32, 34.89], [-4.92, -3.94, 33.85], [-1.54, -4.54, 44.58], [-7.75, -4.86, 42.4], [-8.36, -3.27, 41.31], [-1.57, -4.55, 40.2], [-7.77, -4.87, 38.07], [-1.55, -4.54, 35.95], [-8.35, -3.25, 34.85], [-7.77, -4.82, 33.71], [-4.34, -5.49, 44.58], [-2.66, -5.81, 42.4], [-3.26, -4.23, 41.31], [-4.36, -5.5, 40.2], [-2.68, -5.82, 38.07], [-4.36, -5.51, 35.95], [-3.25, -4.21, 34.91], [-2.65, -5.82, 33.77], [-7.13, -6.44, 44.58], [-5.45, -6.77, 42.4], [-6.06, -5.18, 41.31], [-7.16, -6.45, 40.2], [-5.47, -6.77, 38.07], [-7.14, -6.45, 35.91], [-6.06, -5.16, 34.85], [-5.44, -6.77, 33.7], [-2.04, -7.4, 44.58], [-8.24, -7.72, 42.4], [-8.85, -6.13, 41.31], [-2.06, -7.4, 40.2], [-8.26, -7.73, 38.07], [-2.05, -7.41, 35.94], [-8.84, -6.11, 34.85], [-8.29, -7.66, 33.72], [-4.83, -8.35, 44.58], [-3.15, -8.67, 42.4], [-3.76, -7.08, 41.31], [-4.85, -8.36, 40.2], [-3.17, -8.68, 38.07], [-4.84, -8.36, 35.93], [-3.75, -7.08, 34.85], [-3.19, -8.65, 33.69], [-7.62, -9.3, 44.58], [-5.94, -9.63, 42.4], [-6.55, -8.04, 41.31], [-7.65, -9.31, 40.2], [-5.96, -9.63, 38.07], [-7.65, -9.3, 35.91], [-6.54, -8.03, 34.83], [-5.93, -9.57, 33.78], [-2.53, -10.26, 44.58], [-8.73, -10.58, 42.4], [-9.34, -8.99, 41.31], [-2.55, -10.26, 40.2], [-8.76, -10.59, 38.07], [-2.54, -10.25, 35.88], [-9.33, -9.0, 34.8], [-8.68, -10.63, 33.67], [-5.32, -11.21, 44.58], [-1.67, -0.1, 42.4], [-4.25, -9.94, 41.31], [-5.35, -11.22, 40.2], [-1.69, -0.1, 38.07], [-5.35, -11.2, 35.95], [-4.24, -9.97, 34.82], [-1.7, -0.17, 33.76], [-6.14, -0.73, 44.58], [-4.46, -1.05, 42.4], [-7.04, -10.9, 41.31], [-6.17, -0.73, 40.2], [-4.48, -1.05, 38.07], [-6.17, -0.71, 35.95], [-7.04, -10.89, 34.84], [-4.41, -1.07, 33.78]], "largest_force_eV_per_A": 0.077}, "notes_on_the_results": {"warnings": ["The joined cell has rearranged, moving an atom of S in Sb₂AsS₂ by 2.7 Å, and another search could end elsewhere."]}, "run_times": ["structure search with the learned potential PET-MAD and D3 (196 atoms): 540 s on 16 vCPUs (AMD EPYC).", "r²SCAN+rVV10 potentials and edges of a bulk crystal in our DFT code (10 atoms): 7 s on 16 vCPUs (AMD EPYC).", "HSE06 band edges of a bulk crystal in our DFT code (10 atoms): 13 s on 16 vCPUs (AMD EPYC).", "r²SCAN+rVV10 relaxation of a slab in our DFT code, 3 runs (96 to 196 atoms): 44 to 697 s each on 16 vCPUs (AMD EPYC).", "r²SCAN+rVV10 single point of a slab in our DFT code (196 atoms): 360 s on 60 vCPUs (AMD EPYC).", "r²SCAN+rVV10 single point of a slab in our DFT code, 2 runs (96 to 100 atoms): 95 to 322 s each on 16 vCPUs (Intel Xeon)."]}